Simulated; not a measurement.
{"formula": "AlTiNbO6", "space_group": "P4_2nm", "property": "elastic stiffness", "method": {"name": "r²SCAN, from the stresses under small strains with the atoms relaxed, at 0 K", "program": "dft", "known_error": "In our tests of r²SCAN on semiconductors and insulators without moments, the bulk modulus was typically 6% from the measured one (167 crystals), and the shear modulus 4%, mostly too high (57)."}, "notes": ["The remaining notes are on the crystal's structure and ground state.", "The gap in r²SCAN is typically 20 to 30% too narrow, by our tests."], "caution": "Some of these results are doubtful; see the notes after them.", "values": {"bulk_modulus_GPa": null, "shear_modulus_GPa": null, "young_modulus_GPa": null, "poisson_ratio": null, "elastically_stable": null, "elastic_constants_GPa": null, "density_g_per_cm3": 4.72}, "structure": {"cell": {"a": 4.578, "c": 8.86}, "sites": [["Al", "2a", 0, 0, 0], ["Ti", "2a", 0, 0, 0.3308], ["Nb", "2a", 0, 0, 0.666], ["O", "4c", 0.1913, 0.1913, 0.1625], ["O", "4c", 0.1953, 0.1953, 0.8384], ["O", "4c", 0.2006, 0.2006, 0.4989]], "relaxed_in": "r²SCAN", "starting_structure": "a guess, made by putting other elements into a known structure and scaling its cell"}, "ground_state": {"method": "r²SCAN", "program": "dft", "energy_above_hull_meV_per_atom": 36, "magnetic_order": "none"}, "notes_on_the_results": {"notes": ["A strain of about 1% moves atoms by up to 0.20 Å, and that cell ends about 3 meV per atom below the relaxed crystal. So the crystal is unstable, or only a small barrier keeps it from a lower structure, and there are no reliable elastic constants. Atoms of the site Ti move furthest, one of them roughly along b, under the strain ε₂ = +1%, ε₅ = −1.5% (x along a and y in the plane of a and b).", "A linear fit to the stresses all the same gives, in GPa, C₁₁ = 267, C₁₂ = 159, C₁₃ = 154, C₃₃ = 509, C₄₄ = 109, C₆₆ = 224 (atoms relaxed under strains of about 1%, x along a and y in the plane of a and b). Hill's mean of those gives a bulk modulus of 212 GPa and a shear modulus of 115 GPa. These numbers may be far off, and don't count as results.", "That fit includes the lower structure's stress, so its numbers aren't this crystal's."]}, "run_times": {"this_property": ["r²SCAN relaxation in a fixed cell for the elastic constants, 4 runs (18 atoms, 100 k-points): from 22 s (6 steps) to 48 s (10 steps) on 16 vCPUs (Intel Xeon), summing to 2.2 min."]}}